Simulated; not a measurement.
{"series": "Adsorption of ammonia and the primary amines, RNH2, on W(110), with half a layer of O in threefold hollows (2×1)", "what_changes": "the group R", "about": "These values are gathered from the members' own records, and the series may have further members that aren't given here. A pair of members is compared in the methods that have both. The methods disagree on it if two put it in opposite orders, each by more than any stated margin, and it's otherwise too close to tell if one is within that margin. Signs are counted likewise. A percentage is null where the mean size is within the margin. Agreement between methods doesn't show that they're right.", "quantities": [{"quantity": "adsorption energy, in eV", "methods_and_checks": ["Plane-wave PAW DFT, with one adsorbate in a periodic slab's cell. A learned potential proposed the poses, r²SCAN+rVV10 relaxed the best, and the other functionals took its lowest structure, which they relaxed again on metals and left as it was elsewhere, so another form may be lower in them. Each value is for the lowest structure found in which the adsorbate stays whole, counted from the clean slab and the free adsorbate, and is negative for binding. A member that reacted in every start, or in effect in its lowest structure, is missing. Reactions weren't searched for and no barrier was calculated, so a member with no remark on a lower product may be only metastable too. Members can also differ in their cell, as each one's coverage shows, and unlike surfaces in their slab's thickness and in how fully they're ended."], "members": [{"member": "NH3", "note": "0.9 per nm²; N bonded to the surface's W at 2.29 Å; its class is unchecked against measurements", "r²SCAN+rVV10": -1.2, "rev-vdW-DF2": -1.1, "vdW-DF2": -0.87, "RPBE": -0.57}, {"member": "BuNH2", "note": "0.9 per nm²; N bonded to the surface's W at 2.32 Å; its class is unchecked against measurements", "r²SCAN+rVV10": -1.59, "rev-vdW-DF2": -1.44, "vdW-DF2": -1.16}, {"member": "aniline", "note": "0.9 per nm²; N bonded to the surface's W at 2.36 Å; its class is unchecked against measurements", "r²SCAN+rVV10": -1.35, "rev-vdW-DF2": -1.19, "vdW-DF2": -0.98}], "agreement": {"margin": 0.05, "all methods": {"on_each_member's_sign": {"agree": 3, "disagree": 0}, "on_each_pair's_order": {"agree": 3, "disagree": 0}}, "rev-vdW-DF2 against r²SCAN+rVV10": {"on_each_member's_sign": {"agree": 3, "disagree": 0}, "on_each_pair's_order": {"agree": 3, "disagree": 0}, "mean_difference": 0.137, "mean_absolute_difference_as_percent_of_the_mean_size": 9.9, "mean_absolute_difference_in_changes_between_members_as_percent_of_their_mean_size": 15.4}, "vdW-DF2 against r²SCAN+rVV10": {"on_each_member's_sign": {"agree": 3, "disagree": 0}, "on_each_pair's_order": {"agree": 3, "disagree": 0}, "mean_difference": 0.377, "mean_absolute_difference_as_percent_of_the_mean_size": 27.3, "mean_absolute_difference_in_changes_between_members_as_percent_of_their_mean_size": 25.6}}}]}